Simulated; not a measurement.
{"formula": "Ti5Rh6Pd", "space_group": "Immm", "property": "Bader charges", "method": {"name": "r²SCAN, with Bader's analysis of the density", "program": "our DFT code", "known_error": "In our tests on over 100 crystals, our DFT code's and VASP's mean charges of an element differed by 0.01 e in the median, and by about 0.3 e at most, in perchlorates, where our DFT code's match a calculation with all the electrons."}, "notes": ["Sites are numbered by element in the order of the structure's list, and are given only where an element's atoms differ by 0.05 e or more.", "A Bader charge is not an oxidation state: in a salt it's usually smaller, and in an alloy it also counts how the atoms share the space.", "Our own script averages the atoms' charges, and gives any maximum of the density on a bond between two like atoms of a non-metal or metalloid to those atoms.", "Electrons between the atoms, as in an electride, count as an atom's unless the density has a maximum there."], "values": {"mean_charges_e": {"Ti": 1.51, "Rh": -1.16, "Pd": -0.58}, "charges_of_unlike_sites_e": {"Rh1": -1.08, "Rh2": -1.2}, "mean_basin_volumes_Å3": {"Ti": 9.3, "Rh": 18.7, "Pd": 16.8}}, "structure": {"cell": {"a": 4.188, "b": 6.752, "c": 12.403}, "sites": [["Ti", "2a", 0, 0, 0], ["Ti", "4i", 0, 0, 0.3581], ["Ti", "4j", 0.5, 0, 0.1813], ["Rh", "4h", 0, 0.2838, 0.5], ["Rh", "8l", 0, 0.2266, 0.1709], ["Pd", "2d", 0.5, 0, 0.5]], "relaxed_in": "r²SCAN", "starting_structure": "a guess, made by putting other elements into another crystal's structure, and relaxing or resizing it with learned potentials"}, "ground_state": {"method": "r²SCAN", "program": "our DFT code", "energy_above_hull_meV_per_atom": 12, "magnetic_order": "none"}, "repeats": [{"of": "Bader's analysis", "report": ["The program critic2 divided VASP's r²SCAN density of our DFT code's structure among the atoms by Bader's method.", "Bader charges, in e, as each element's mean: Ti +1.47, Rh −1.13 and Pd −0.57.", "Where an element's atoms differ, their charges by site are: Rh1 −1.06 and Rh2 −1.16."]}], "run_times": {"this_property": ["Our DFT code, r²SCAN single point with Bader charges (12 atoms, 480 k-points): 50 s on 4 vCPUs (AMD EPYC)."]}}